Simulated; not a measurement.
{"material": "P4/nmm ZrS(001) on P2₁/m V₂O₅(001)", "family": "metals on semiconductors and insulators", "design": {"substrate": "V2O5", "film": "ZrS", "fit": 1}, "method": "One abrupt interface between two stoichiometric slabs in vacuum, at 0 K, with the film strained to the substrate. Indices are on the axes of each space group's standard setting. Each crystal was relaxed beforehand in r²SCAN+rVV10 in VASP. The learned potential PET-MAD ranked its faces and endings, and with D3 chose the arrangement, and but for magnetic metals and some other magnets set the film's thinning and inner displacements and each slab's far face, which DFT holds as they are. r²SCAN+rVV10 in our DFT code (PAW, 480 eV, dipole correction) relaxed up to 6 Å on each side of the interface, and the same atoms of each slab alone, for up to three pairs of endings. The values are those of the pair with the highest work of separation less the cost of its two cuts, which is the potential's less what the bare slabs gain in DFT. Band edges are those of the unstrained bulk crystals in HSE06, plus any spin–orbit shift from r²SCAN in VASP, lined up by the atoms' potentials in each slab's middle, and followed to the interface along any field there.", "check_against_measurements": {"summary": "The barriers were compared with published measurements on 249 pairs, whatever face was measured and with a pair's two barriers related by its measured gap, and were 0.45 eV off for electrons and 0.53 for holes (root mean square), with the largest misses on wide gaps. Their differences between two substrates under one metal beat predicting none, though for electrons only narrowly without the gaps of over 5 eV, but those between two metals on one substrate didn't: they were 0.44 eV off against 0.38, though 70% of those measured at 0.2 eV or more had the right sign. The works were compared with those of 62 pairs, mostly from liquid drops on ceramics or glass and then raised by 28% (the median by which the solid metals' calculated surface energies exceed their liquids' measured surface tensions), and were 0.76 J/m² too high on average, most of all on nitrides, SiC and diamond, and their differences were worse than predicting none (1.04 against 0.54 J/m²). The dipole is unchecked. Where two metals' barriers were calculated to differ by 0.65 eV or more, the measured difference was typically a third of that, so a ranking of metals is the calculation's, and may not hold in real contacts. The 25 electron barriers that were calculated at 0.6 eV or less, with 1.5 eV or more for holes, were 0.5 eV too low on average. About a fifth of the library was added after this comparison: most of its magnets, ordered alloys and semimetals, every crystal of over 24 atoms, and those with Pr, Nd or a noble gas. Eleven electron barriers with those metals, seven of them Cr's, were then 0.77 eV off, or 0.43 without Cr on BN, which was 2.2 eV too low. Three more were stopped unfinished.", "properties": {"electron barrier": {"bar": "missed, with an error in a change of substrate of 0.63 eV, against a bar of 0.40 and 1.31 for predicting no change", "least_change_taken_as_resolved": "0.65 eV"}, "hole barrier": {"bar": "missed, with an error in a change of substrate of 0.80 eV, against a bar of 0.40 and 1.71 for predicting no change", "least_change_taken_as_resolved": "0.8 eV"}}, "failed": {"a barrier's change between two metals on one substrate": "an error of 0.44 eV, against a bar of 0.40 and 0.38 for predicting no change", "work of separation": "an error in a change of 1.04 J/m², against a bar of 0.45 and 0.54 for predicting no change"}}, "known_limit": "Against measurements of liquid metals on crystals with a gap, this method's works of separation did worse than predicting no change. They are those of ideal, clean faces, and can be many times the measured ones, above all on diamond, SiC and nitrides.", "warnings": ["Nothing tests how far the two crystals would react in time, or whether this interface could be grown. Other faces, endings or oxygen contents can give very different values."], "caution": "Some of these results are doubtful; see the notes after them.", "substrate": {"formula": "V2O5", "space_group": "P2_1/m", "lattice_lengths_A": [6.248, 3.549, 6.996], "face": "(001)", "cells_in_the_ending": 1, "outer_planes_before_relaxing": "O, VO at 1.5 Å, O₂ at 2.2 Å, V at 2.8 Å", "on_the_relaxed_bare_face": "each element's outermost atom lies at a depth of 0.0 Å for O and 1.5 Å for V", "hse06_gap_eV": 2.83, "r2scan_rvv10_gap_without_spin_orbit_coupling_eV": 1.75, "spin_orbit_coupling_included": false, "bare_ionisation_energy_eV": 9.77, "bare_electron_affinity_eV": 6.94}, "film": {"formula": "ZrS", "space_group": "P4/nmm", "lattice_lengths_A": [3.592, 3.592, 5.526], "face": "(001)", "cells_in_the_ending": 1, "outer_planes_before_relaxing": "S, Zr at 0.6 Å, Zr at 2.7 Å", "on_the_relaxed_bare_face": "each element's outermost atom lies at a depth of 0.0 Å for S and 0.7 Å for Zr", "note": "The lattice lengths are the unstrained crystal's, and the bare levels the strained film's.", "bare_work_function_eV": 3.35}, "fit": "5 cells of ZrS(001) on 3 of V₂O₅(001), with [100] along [010], in 66.5 Å² and 186 atoms; the film is strained by +4.4% and −1.2% in the plane and −2.3% along its normal", "values": {"electron_barrier_eV": 0.33, "hole_barrier_eV": 2.5, "work_of_separation_J_per_m2": 1.49, "shortest_distance_across_A": 2.02, "interface_dipole_eV": -3.91}, "standard_errors": {"electron_barrier_eV": 0.2, "hole_barrier_eV": 0.2, "interface_dipole_eV": 0.2}, "definitions": {"electron_barrier_eV": "The substrate's conduction edge less the Fermi level.", "hole_barrier_eV": "The Fermi level less the substrate's valence edge.", "work_of_separation_J_per_m2": "The energy to part the interface into two relaxed slabs, with the film still strained.", "shortest_distance_across_A": "The shortest distance between an atom of the substrate and one of the film.", "interface_dipole_eV": "How far joining raises the film's levels against the substrate's, from where a common vacuum level puts them.", "standard_errors": "Rough allowances for tied endings, a field in a slab, charge in r²SCAN's bands or a semimetal's gap on the k-mesh. They aren't statistical, and leave out the method's own error."}, "search": ["the learned potential PET-MAD, with D3's dispersion, relaxed 32 placings, and has a work of separation of 1.41 J/m² for this one", "V₂O₅ ends, before relaxing and in one cell of its face, in O, VO at 1.5 Å, O₂ at 2.2 Å, V at 2.8 Å", "ZrS ends, before relaxing and in one cell of its face, in S, Zr at 0.6 Å, Zr at 2.7 Å"], "other_endings": [], "bonding": "shortest distance across 2.02 Å (Zr–O, the film's atom first); contacts within 1.17 times their covalent radii and 0.7 Å of both atoms' shortest: Zr–O 4.5 per nm² at 2.02–2.07 Å", "structure": {"cell_A": [[3.549, 0.0, 0.0], [0.0, 18.745, 0.0], [0.0, 0.0, 50.4]], "symbols": "O O V O O V O O V O O V O O O O V O O V O O V O O V O O O O V O O V O O V O O V O O O O V O O V O O V O O V O O O O V O O V O O V O O V O O O O V O O V O O V O O V O O O O V O O V O O V O O V O O O O V O O V O O V O O V O O O O V O O V O O V O O V O O S Zr Zr S S Zr Zr S S Zr Zr S S Zr Zr S S Zr Zr S S Zr Zr S S Zr Zr S S Zr Zr S S Zr Zr S S Zr Zr S S Zr Zr S S Zr Zr S S Zr Zr S S Zr Zr S S Zr Zr S", "substrate_atoms": 126, "positions_from_the_learned_potential_A": [[2.66, 1.88, 6.77], [2.66, 5.88, 8.15], [2.66, 1.48, 8.27], [0.89, 1.51, 8.89], [2.66, 3.38, 9.02], [2.66, 4.91, 9.57], [0.88, 5.21, 10.03], [2.66, 0.82, 10.51], [0.88, 1.13, 10.96], [0.89, 2.66, 11.49], [2.66, 4.53, 11.66], [0.88, 4.57, 12.26], [0.89, 0.15, 12.39], [2.66, 1.95, 13.76], [0.89, 4.15, 13.77], [2.66, 5.95, 15.14], [2.66, 1.55, 15.29], [0.89, 1.56, 15.89], [2.66, 3.43, 16.04], [2.66, 4.97, 16.57], [0.89, 5.29, 17.04], [2.66, 0.85, 17.49], [0.89, 1.16, 17.96], [0.89, 2.71, 18.49], [2.66, 4.58, 18.64], [0.89, 4.58, 19.24], [0.89, 0.19, 19.39], [2.66, 1.99, 20.76], [0.89, 4.18, 20.77], [2.66, 6.04, 22.2], [2.66, 1.65, 22.28], [0.89, 1.61, 22.93], [2.66, 3.49, 23.03], [2.66, 5.03, 23.56], [0.89, 5.31, 24.08], [2.66, 0.89, 24.61], [0.89, 1.19, 25.03], [0.89, 2.71, 25.58], [2.66, 4.66, 25.61], [0.89, 4.72, 26.12], [0.89, 0.15, 26.51], [0.89, 4.27, 27.73], [2.66, 8.13, 6.77], [2.66, 12.13, 8.15], [2.66, 7.73, 8.27], [0.89, 7.76, 8.89], [2.66, 9.63, 9.02], [2.66, 11.16, 9.57], [0.88, 11.46, 10.03], [2.66, 7.07, 10.51], [0.88, 7.38, 10.96], [0.89, 8.91, 11.49], [2.66, 10.78, 11.66], [0.88, 10.82, 12.26], [0.89, 6.4, 12.39], [2.66, 8.2, 13.76], [0.89, 10.4, 13.77], [2.66, 12.2, 15.14], [2.66, 7.8, 15.29], [0.89, 7.81, 15.89], [2.66, 9.67, 16.04], [2.66, 11.22, 16.57], [0.89, 11.54, 17.04], [2.66, 7.1, 17.49], [0.89, 7.41, 17.96], [0.89, 8.96, 18.49], [2.66, 10.83, 18.64], [0.89, 10.83, 19.24], [0.89, 6.44, 19.39], [2.66, 8.24, 20.76], [0.89, 10.43, 20.77], [2.66, 12.24, 22.11], [2.66, 7.91, 22.28], [0.89, 7.9, 22.93], [2.66, 9.75, 23.04], [2.66, 11.3, 23.52], [0.89, 11.57, 24.06], [2.66, 7.27, 24.58], [0.88, 7.59, 24.99], [0.89, 9.08, 25.68], [2.66, 10.98, 25.64], [0.89, 11.06, 26.13], [0.89, 6.51, 26.4], [0.89, 10.97, 27.8], [2.66, 14.38, 6.77], [2.66, 18.38, 8.15], [2.66, 13.98, 8.27], [0.89, 14.01, 8.89], [2.66, 15.88, 9.02], [2.66, 17.4, 9.57], [0.88, 17.71, 10.03], [2.66, 13.32, 10.51], [0.88, 13.63, 10.96], [0.89, 15.16, 11.49], [2.66, 17.03, 11.66], [0.88, 17.06, 12.26], [0.89, 12.65, 12.39], [2.66, 14.45, 13.76], [0.89, 16.64, 13.77], [2.66, 18.44, 15.14], [2.66, 14.05, 15.29], [0.89, 14.06, 15.89], [2.66, 15.92, 16.04], [2.66, 17.47, 16.57], [0.89, 17.78, 17.04], [2.66, 13.35, 17.49], [0.89, 13.66, 17.96], [0.89, 15.21, 18.49], [2.66, 17.07, 18.64], [0.89, 17.08, 19.24], [0.89, 12.69, 19.39], [2.66, 14.49, 20.76], [0.89, 16.68, 20.77], [2.66, 18.51, 22.2], [2.66, 14.13, 22.26], [0.89, 14.1, 22.8], [2.66, 15.99, 23.03], [2.66, 17.53, 23.58], [0.89, 17.81, 24.12], [2.66, 13.43, 24.42], [0.88, 13.78, 24.81], [0.89, 15.33, 25.27], [2.66, 17.12, 25.68], [0.89, 17.09, 26.16], [0.89, 12.9, 26.3], [0.89, 16.28, 27.65], [0.88, 11.76, 43.63], [2.66, 9.89, 42.95], [0.88, 11.76, 40.98], [2.66, 9.89, 40.34], [0.89, 11.79, 38.04], [2.66, 9.91, 37.52], [0.88, 11.79, 35.39], [2.66, 9.91, 34.87], [0.89, 11.9, 32.52], [2.66, 10.0, 32.13], [0.89, 11.67, 29.75], [2.66, 9.67, 29.61], [0.88, 8.01, 43.63], [2.66, 6.14, 42.95], [0.88, 8.02, 40.98], [2.66, 6.14, 40.34], [0.89, 8.04, 38.04], [2.66, 6.16, 37.52], [0.88, 8.04, 35.39], [2.66, 6.16, 34.87], [0.89, 8.05, 32.6], [2.67, 6.14, 31.97], [0.89, 7.83, 30.03], [2.66, 6.13, 29.31], [0.88, 4.27, 43.63], [2.66, 2.39, 42.95], [0.88, 4.27, 40.98], [2.66, 2.39, 40.34], [0.89, 4.29, 38.04], [2.66, 2.42, 37.52], [0.88, 4.29, 35.39], [2.66, 2.41, 34.87], [0.89, 4.27, 32.57], [2.66, 2.42, 31.88], [0.89, 4.23, 29.79], [2.66, 2.31, 29.21], [0.88, 0.52, 43.63], [2.66, 17.39, 42.95], [0.88, 0.52, 40.98], [2.66, 17.39, 40.34], [0.89, 0.54, 38.04], [2.66, 17.41, 37.52], [0.88, 0.54, 35.39], [2.66, 17.41, 34.87], [0.89, 0.64, 32.6], [2.66, 17.53, 32.13], [0.89, 0.6, 29.98], [2.66, 17.48, 29.61], [0.88, 15.51, 43.63], [2.66, 13.64, 42.95], [0.88, 15.51, 40.98], [2.66, 13.64, 40.34], [0.89, 15.54, 38.04], [2.66, 13.66, 37.52], [0.88, 15.54, 35.39], [2.66, 13.66, 34.87], [0.89, 15.51, 32.32], [2.66, 13.63, 31.71], [0.89, 15.48, 29.56], [2.67, 13.57, 29.07]], "relaxed_positions_A": [[2.66, 1.88, 6.77], [2.66, 5.88, 8.15], [2.66, 1.48, 8.27], [0.89, 1.51, 8.89], [2.66, 3.38, 9.02], [2.66, 4.91, 9.57], [0.88, 5.21, 10.03], [2.66, 0.82, 10.51], [0.88, 1.13, 10.96], [0.89, 2.66, 11.49], [2.66, 4.53, 11.66], [0.88, 4.57, 12.26], [0.89, 0.15, 12.39], [2.66, 1.95, 13.76], [0.89, 4.15, 13.77], [2.66, 5.95, 15.14], [2.66, 1.55, 15.29], [0.89, 1.56, 15.89], [2.66, 3.43, 16.04], [2.66, 4.97, 16.57], [0.89, 5.29, 17.04], [2.66, 0.85, 17.49], [0.89, 1.16, 17.96], [0.89, 2.71, 18.49], [2.66, 4.58, 18.64], [0.89, 4.58, 19.24], [0.89, 0.19, 19.39], [2.66, 1.99, 20.76], [0.89, 4.18, 20.77], [2.66, 6.02, 22.2], [2.66, 1.66, 22.29], [0.89, 1.6, 22.94], [2.66, 3.48, 23.02], [2.66, 5.02, 23.57], [0.89, 5.3, 24.1], [2.66, 0.86, 24.63], [0.89, 1.17, 25.04], [0.89, 2.69, 25.62], [2.66, 4.64, 25.62], [0.89, 4.7, 26.14], [0.89, 0.12, 26.53], [0.89, 4.28, 27.77], [2.66, 8.13, 6.77], [2.66, 12.13, 8.15], [2.66, 7.73, 8.27], [0.89, 7.76, 8.89], [2.66, 9.63, 9.02], [2.66, 11.16, 9.57], [0.88, 11.46, 10.03], [2.66, 7.07, 10.51], [0.88, 7.38, 10.96], [0.89, 8.91, 11.49], [2.66, 10.78, 11.66], [0.88, 10.82, 12.26], [0.89, 6.4, 12.39], [2.66, 8.2, 13.76], [0.89, 10.4, 13.77], [2.66, 12.2, 15.14], [2.66, 7.8, 15.29], [0.89, 7.81, 15.89], [2.66, 9.67, 16.04], [2.66, 11.22, 16.57], [0.89, 11.54, 17.04], [2.66, 7.1, 17.49], [0.89, 7.41, 17.96], [0.89, 8.96, 18.49], [2.66, 10.83, 18.64], [0.89, 10.83, 19.24], [0.89, 6.44, 19.39], [2.66, 8.24, 20.76], [0.89, 10.43, 20.77], [2.66, 12.23, 22.11], [2.66, 7.91, 22.29], [0.89, 7.88, 22.92], [2.66, 9.74, 23.03], [2.66, 11.3, 23.52], [0.89, 11.57, 24.07], [2.66, 7.23, 24.57], [0.89, 7.57, 24.98], [0.89, 9.06, 25.67], [2.66, 10.96, 25.63], [0.89, 11.05, 26.13], [0.89, 6.5, 26.4], [0.89, 11.01, 27.8], [2.66, 14.38, 6.77], [2.66, 18.38, 8.15], [2.66, 13.98, 8.27], [0.89, 14.01, 8.89], [2.66, 15.88, 9.02], [2.66, 17.4, 9.57], [0.88, 17.71, 10.03], [2.66, 13.32, 10.51], [0.88, 13.63, 10.96], [0.89, 15.16, 11.49], [2.66, 17.03, 11.66], [0.88, 17.06, 12.26], [0.89, 12.65, 12.39], [2.66, 14.45, 13.76], [0.89, 16.64, 13.77], [2.66, 18.44, 15.14], [2.66, 14.05, 15.29], [0.89, 14.06, 15.89], [2.66, 15.92, 16.04], [2.66, 17.47, 16.57], [0.89, 17.78, 17.04], [2.66, 13.35, 17.49], [0.89, 13.66, 17.96], [0.89, 15.21, 18.49], [2.66, 17.07, 18.64], [0.89, 17.08, 19.24], [0.89, 12.69, 19.39], [2.66, 14.49, 20.76], [0.89, 16.68, 20.77], [2.66, 18.51, 22.22], [2.66, 14.14, 22.26], [0.89, 14.08, 22.8], [2.66, 15.98, 23.03], [2.66, 17.52, 23.59], [0.89, 17.8, 24.15], [2.66, 13.41, 24.4], [0.89, 13.77, 24.8], [0.89, 15.32, 25.26], [2.66, 17.1, 25.68], [0.89, 17.05, 26.18], [0.89, 12.9, 26.28], [0.89, 16.22, 27.66], [0.89, 11.71, 43.65], [2.66, 9.83, 42.97], [0.89, 11.71, 41.0], [2.66, 9.84, 40.36], [0.89, 11.73, 38.06], [2.66, 9.86, 37.54], [0.89, 11.73, 35.41], [2.66, 9.86, 34.89], [0.89, 11.8, 32.54], [2.66, 9.89, 32.13], [0.89, 11.65, 29.76], [2.66, 9.68, 29.58], [0.89, 7.96, 43.65], [2.66, 6.09, 42.97], [0.89, 7.96, 41.0], [2.66, 6.09, 40.36], [0.89, 7.98, 38.06], [2.66, 6.11, 37.54], [0.89, 7.99, 35.41], [2.66, 6.11, 34.89], [0.89, 8.0, 32.64], [2.66, 6.13, 32.05], [0.89, 7.86, 30.07], [2.66, 6.13, 29.4], [0.89, 4.21, 43.65], [2.66, 2.34, 42.97], [0.89, 4.21, 41.0], [2.66, 2.34, 40.36], [0.89, 4.24, 38.06], [2.66, 2.36, 37.54], [0.89, 4.24, 35.41], [2.66, 2.36, 34.89], [0.89, 4.22, 32.56], [2.66, 2.32, 32.01], [0.89, 4.23, 29.79], [2.66, 2.33, 29.36], [0.89, 0.46, 43.65], [2.66, 17.33, 42.97], [0.89, 0.46, 41.0], [2.66, 17.34, 40.36], [0.89, 0.49, 38.06], [2.66, 17.36, 37.54], [0.89, 0.49, 35.41], [2.66, 17.36, 34.89], [0.89, 0.5, 32.61], [2.66, 17.4, 32.07], [0.89, 0.56, 29.99], [2.66, 17.48, 29.53], [0.89, 15.46, 43.65], [2.66, 13.58, 42.97], [0.89, 15.46, 41.0], [2.66, 13.59, 40.36], [0.89, 15.48, 38.06], [2.66, 13.61, 37.54], [0.89, 15.48, 35.41], [2.66, 13.61, 34.89], [0.89, 15.45, 32.43], [2.66, 13.6, 31.81], [0.89, 15.54, 29.62], [2.66, 13.59, 29.17]], "largest_force_eV_per_A": 0.055}, "notes_on_the_results": {"warnings": ["The Fermi level has reached r²SCAN's own conduction band, whose carriers hold it back, so the barriers are less sure. The edges are read just behind the relaxed atoms."]}, "run_times": ["structure search with the learned potential PET-MAD and D3 (186 atoms): 328 s on 16 vCPUs (Intel Xeon).", "r²SCAN+rVV10 potentials and edges of a bulk crystal in our DFT code (14 atoms): 6 s on 16 vCPUs (AMD EPYC).", "HSE06 band edges of a bulk crystal in our DFT code (14 atoms): 11 s on 16 vCPUs (AMD EPYC).", "r²SCAN+rVV10 relaxation of a slab in our DFT code, 3 runs (60 to 186 atoms): 73 to 1,303 s each on 16 vCPUs (AMD EPYC, Intel Xeon).", "r²SCAN+rVV10 single point of a slab in our DFT code (186 atoms): 263 s on 60 vCPUs (AMD EPYC).", "r²SCAN+rVV10 single point of a slab in our DFT code, 2 runs (60 to 126 atoms): 59 to 109 s each on 16 vCPUs (AMD EPYC, Intel Xeon)."]}